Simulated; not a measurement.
{"property": "local vibrational modes of a defect", "host": "4H-SiC", "formula": "SiC", "defect": "Si on a site of C paired with vanadium (V, which isn't a vacancy) on a site of Si", "symbol": "Si_C–V_Si", "charge": "+1", "space_group_of_the_host": "P6_3mc", "series": ["Local modes of Si on a site of C paired with another defect, in 4H-SiC", "Local modes of Si_C–V_Si in 4H-SiC, by charge", "Local modes of Si_C–V_Si(+1) across hosts"], "method": "Every value is calculated by DFT, and not measured, in the plane-wave PAW program VASP 6.6.1, and is in the meta-GGA r²SCAN unless it's under another method's name. The cell has 96 sites, on the lattice of r²SCAN in our DFT code, with one mean-value k-point, a cutoff of 500 eV and the PAW files C_GW_new, Si and V_sv_GW. Its charge has a uniform background, and its forces no correction for that. Each run began with a rough one in PBEsol, from neutral atoms, whose mismatch in charge can set off a BRMIX warning there. The form and spin that it starts from were the lowest at this charge in HSE06, in a search of many sites, shapes and spins in our DFT code, on an earlier build, in which this charge is stable for some Fermi levels. That leaves out states whose carrier spreads into the host's bands. Such a search misses a lower form in about 4% of cases. r²SCAN relaxed that start, and moved the light atom (Si#1) by ±0.02 Å along three axes. The other force constants began as the perfect supercell's in r²SCAN, with guessed springs for new bonds. Those that a local mode needs were then calculated, by further moves along it, until at least 95% of it lay along calculated moves. That analysis is by our own code. To compare methods, the screened hybrid HSE06 and the GGAs PBEsol and RPBE were each set to relax the defect in that cell, and to move one light atom there along its stiffest axis. All keep that one lattice. Each method's own would change its values. There is no dispersion term, spin–orbit coupling, temperature or zero-point expansion of the lattice.", "lab_check": "For modes of heavier atoms, r²SCAN passed a check against 45 measured lines in semiconductors, with none in an oxide. It found no mode for one. Its harmonic values of the rest were 2.0% off on average and 9% at worst, and its changes between defects in one host were 8% off, with the right sign in 269 of the 270 that were over 3%. HSE06 was about 2% off, and PBEsol and RPBE 3 to 4% too low. Over both H and heavier atoms, 45 isotope shifts were 4.6% off. Most of the measured lines were read in abstracts, reviews and tables, and no mode in a gap of the host's bands was among them.", "known_error": "In 95 defects in oxides, nitrides and other crystals with wide gaps, a cell of about twice this size changed local modes by 0.5% on average and 2.6% at most, but for one that relaxed otherwise. A 2×2×2 k-mesh changed those of about 120 defects by 0.2% on average and 3% at most. Harder PAW files at 950 eV changed 115 defects' modes by 0.5% on average and 7% at most. Moving every atom changed three defects' by at most 0.2%. A mode near a band's edge can count as local in one cell and not in another, and one can be missed if it's weakly localised, above all in a gap, or if it lies mostly on a displaced neighbour. Under 1,000 cm⁻¹ HSE06's values, which come from its forces, are now and then rough. ", "definitions": "A local mode here lies outside the perfect crystal's phonon bands (over 1% above their top, or in a gap and 2.5% clear of them), and has at least 30% of its kinetic energy on the light atoms and their neighbours. The defect's other atoms may have modes of their own, which are given apart, and only where they were calculated and lie over 2% above the bands. The point group is that of the atoms within about 3 Å of the defect, to 0.05 Å. Modes that it makes degenerate are given as one, at their mean, since the cell's shape and its k-points can split them, and can lower the point group too. Wavenumbers are harmonic unless they're called anharmonic, and are for each element's commonest isotope. Whether a mode shows in infrared absorption or Raman scattering isn't calculated. A light atom's force constants and own wavenumbers are with every other atom held, along its three principal axes, and aren't lines of a spectrum. Its quartiles are those of the wavenumbers among which its kinetic energy along that axis is shared once all atoms move. Inside the host's bands these are rough, since they rest mostly on the perfect crystal's force constants, and are no sharp lines. A small v is a vacancy.", "structure_in_r²SCAN": {"shape": "One Si lies 0.32 Å from a 4-fold site of C, with 3 Si at 2.20 Å and 1 V at 2.29 Å. One V lies 0.72 Å from a 4-fold site of Si, with 4 C at 1.91 to 2.35 Å and 4 Si at 2.29 to 2.63 Å. Those two atoms are 2.29 Å apart.", "point_group": "C3v", "atoms_Å": {"Si#1": "0.000 0.000 0.000", "Si#2": "1.701 -0.982 0.981", "Si#3": "0.000 1.965 0.982", "Si#4": "-1.704 -0.983 0.981", "V#5": "-0.002 -0.001 -2.292"}, "largest_force_left_eV/Å": 0.004}, "electrons_in_r²SCAN": {"net_spin_μB": 0, "least_gap_within_one_spin_at_the_k_point_eV": 1.43, "energies_of_other_net_spins_above_it_unrelaxed_eV": {"2 μB": 1.23}}, "top_of_the_host's_phonon_bands_in_r²SCAN": "956 cm⁻¹, from the force constants of a perfect cell of 160 sites. Those lack the long-range field of the longest longitudinal optical waves, which may lie higher, or in a gap. Without that field a gap among the optical bands can also close, and a mode in it then isn't listed.", "local_modes": "In r²SCAN none was found about Si#1, whose motion is shared among the host's own modes, or only weakly localised.", "light_atoms_in_r²SCAN": [{"atom": "Si#1", "neighbours_Å": {"Si#2": 2.196, "Si#3": 2.197, "Si#4": 2.198, "V#5": 2.292}, "principal_axes": [{"axis": "-0.17 -0.01 -0.99", "force_constant_eV/Å²": 22.3, "own_wavenumber_cm⁻¹": 466, "quartiles_cm⁻¹": [280, 470, 570]}, {"axis": "0.01 -1.00 0.01", "force_constant_eV/Å²": 21.7, "own_wavenumber_cm⁻¹": 459, "quartiles_cm⁻¹": [250, 420, 610]}, {"axis": "0.99 0.01 -0.17", "force_constant_eV/Å²": 21.5, "own_wavenumber_cm⁻¹": 457, "quartiles_cm⁻¹": [250, 410, 610]}]}], "own_wavenumber_of_Si#1_along_its_stiffest_axis": {"by_method_cm⁻¹": {"r²SCAN": 466, "HSE06": 468, "PBEsol": 454, "RPBE": 459, "r²SCAN with harder PAW files at 950 eV": 466}, "methods'_range_as_%_of_their_mean": 3.0}, "bonds_by_method_Å": {"mean from Si#1 to Si#2, Si#3 and Si#4": {"r²SCAN": 2.197, "HSE06": 2.198, "PBEsol": 2.211, "RPBE": 2.204, "r²SCAN with harder PAW files at 950 eV": 2.199}}, "host_crystal": {"primitive_cell_Å": ["3.0779 0.0000 0.0000", "-1.5390 2.6655 0.0000", "0.0000 0.0000 10.0772"], "supercell_matrices": {"96 sites": [[4, 2, 0], [-2, 2, 0], [1, 2, 1]]}}, "run_times": ["r²SCAN relaxation, force constants and local modes, in VASP, in the small cell (96 atoms): 1,524 s on 16 vCPUs (AMD EPYC).", "HSE06 relaxation and displacements, in VASP, in the small cell (96 atoms): 809 s on 32 vCPUs (AMD EPYC).", "PBEsol relaxation and displacements, in VASP, in the small cell (96 atoms): 174 s on 16 vCPUs (AMD EPYC).", "RPBE relaxation and displacements, in VASP, in the small cell (96 atoms): 326 s on 16 vCPUs (Intel Xeon).", "r²SCAN relaxation and displacements, in VASP, in the small cell, with harder PAW files at 950 eV (96 atoms): 4,184 s on 16 vCPUs (AMD EPYC).", "r²SCAN single point at another spin, in VASP, in the small cell (96 atoms): 240 s on 16 vCPUs (Intel Xeon)."]}